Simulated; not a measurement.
{"formula": "Mg2(AsO4)F", "space_group": "Cc", "property": "infrared spectrum", "method": {"name": "r²SCAN, from the harmonic vibrations at Γ and the Born charges", "program": "dft", "known_error": "In our tests of r²SCAN on 200 measured infrared and Raman lines of 41 crystals, half of the frequencies were within 1.6% and nine in ten within 7%, soft ones worst, but no intensity was compared with a measurement."}, "notes": ["By symmetry, the optical modes are 46A′ + 47A″, seen in both Raman and infrared spectra.", "Only a few kinds of bond are examined in naming a mode's motion, so it may also stretch others.", "The lines are at their harmonic, transverse frequencies. Stability away from Γ wasn't calculated. Intensities are areas, averaged over directions and for a mole of the formula as it's written. A relative one has the largest as 100. Brackets give the direction of the field that is absorbed. Only the main shares of the kinetic energy are given.", "The remaining notes are on the crystal's structure and ground state.", "The gap in r²SCAN is typically 20 to 30% too narrow, by our tests."], "values": {"infrared_active_lines": 93, "strongest_line_cm-1": 826, "its_intensity_km_per_mol": 294, "total_intensity_km_per_mol": 3819, "highest_polar_longitudinal_frequency_cm-1": 933, "lines": [{"frequency_cm-1": 118, "symmetry": "A″ (∥ b)", "relative_intensity": 0, "raman_active": true, "kinetic_energy": "O 42%, As 32%, Mg 16%", "motion": "shifts AsO₄ groups"}, {"frequency_cm-1": 118, "symmetry": "A′ (⊥ b)", "relative_intensity": 1, "raman_active": true, "kinetic_energy": "O 38%, As 35%, Mg 20%"}, {"frequency_cm-1": 126, "symmetry": "A′ (⊥ b)", "relative_intensity": 3, "raman_active": true, "kinetic_energy": "O 42%, As 31%, Mg 17%"}, {"frequency_cm-1": 127, "symmetry": "A″ (∥ b)", "relative_intensity": 0, "raman_active": true, "kinetic_energy": "O 38%, As 37%, Mg 16%", "motion": "shifts AsO₄ groups"}, {"frequency_cm-1": 132, "symmetry": "A′ (⊥ b)", "relative_intensity": 0, "raman_active": true, "kinetic_energy": "O 32%, As 31%, F 29%"}, {"frequency_cm-1": 137, "symmetry": "A′ (⊥ b)", "relative_intensity": 2, "raman_active": true, "kinetic_energy": "O 44%, As 28%, Mg 15%"}, {"frequency_cm-1": 143, "symmetry": "A″ (∥ b)", "relative_intensity": 0, "raman_active": true, "kinetic_energy": "O 62%, As 18%"}, {"frequency_cm-1": 151, "symmetry": "A′ (⊥ b)", "relative_intensity": 2, "raman_active": true, "kinetic_energy": "O 36%, F 35%, As 19%"}, {"frequency_cm-1": 154, "symmetry": "A″ (∥ b)", "relative_intensity": 0, "raman_active": true, "kinetic_energy": "As 36%, O 34%, Mg 25%"}, {"frequency_cm-1": 160, "symmetry": "A″ (∥ b)", "relative_intensity": 0, "raman_active": true, "kinetic_energy": "As 33%, O 32%, F 20%"}, {"frequency_cm-1": 162, "symmetry": "A′ (⊥ b)", "relative_intensity": 4, "raman_active": true, "kinetic_energy": "Mg 39%, O 30%, F 27%"}, {"frequency_cm-1": 169, "symmetry": "A″ (∥ b)", "relative_intensity": 0, "raman_active": true, "kinetic_energy": "O 50%, Mg 31%"}, {"frequency_cm-1": 186, "symmetry": "A′ (⊥ b)", "relative_intensity": 0, "raman_active": true, "kinetic_energy": "As 52%, O 25%, Mg 16%", "motion": "shifts AsO₄ groups"}, {"frequency_cm-1": 186, "symmetry": "A″ (∥ b)", "relative_intensity": 0, "raman_active": true, "kinetic_energy": "As 40%, O 23%, F 20%"}, {"frequency_cm-1": 189, "symmetry": "A′ (⊥ b)", "relative_intensity": 2, "raman_active": true, "kinetic_energy": "F 36%, O 33%, Mg 24%"}, {"frequency_cm-1": 197, "symmetry": "A″ (∥ b)", "relative_intensity": 0, "raman_active": true, "kinetic_energy": "As 39%, O 30%, F 23%"}, {"frequency_cm-1": 204, "symmetry": "A′ (⊥ b)", "relative_intensity": 0, "raman_active": true, "kinetic_energy": "Mg 39%, F 30%, O 22%"}, {"frequency_cm-1": 207, "symmetry": "A″ (∥ b)", "relative_intensity": 0, "raman_active": true, "kinetic_energy": "F 63%, O 16%"}, {"frequency_cm-1": 209, "symmetry": "A″ (∥ b)", "relative_intensity": 1, "raman_active": true, "kinetic_energy": "O 40%, Mg 37%"}, {"frequency_cm-1": 210, "symmetry": "A′ (⊥ b)", "relative_intensity": 0, "raman_active": true, "kinetic_energy": "O 45%, Mg 39%"}, {"frequency_cm-1": 219, "symmetry": "A′ (⊥ b)", "relative_intensity": 1, "raman_active": true, "kinetic_energy": "Mg 52%, O 22%, F 16%"}, {"frequency_cm-1": 219, "symmetry": "A″ (∥ b)", "relative_intensity": 16, "raman_active": true, "kinetic_energy": "Mg 46%, F 28%, O 19%"}, {"frequency_cm-1": 227, "symmetry": "A″ (∥ b)", "relative_intensity": 0, "raman_active": true, "kinetic_energy": "O 40%, Mg 32%"}, {"frequency_cm-1": 230, "symmetry": "A′ (⊥ b)", "relative_intensity": 22, "raman_active": true, "kinetic_energy": "O 72%, Mg 19%", "motion": "turns AsO₄ groups"}, {"frequency_cm-1": 232, "symmetry": "A″ (∥ b)", "relative_intensity": 5, "raman_active": true, "kinetic_energy": "O 57%, Mg 31%"}, {"frequency_cm-1": 239, "symmetry": "A″ (∥ b)", "relative_intensity": 11, "raman_active": true, "kinetic_energy": "O 51%, Mg 36%"}, {"frequency_cm-1": 241, "symmetry": "A′ (⊥ b)", "relative_intensity": 7, "raman_active": true, "kinetic_energy": "O 39%, F 35%, Mg 20%"}, {"frequency_cm-1": 242, "symmetry": "A″ (∥ b)", "relative_intensity": 0, "raman_active": true, "kinetic_energy": "Mg 38%, F 33%, O 23%"}, {"frequency_cm-1": 250, "symmetry": "A′ (⊥ b)", "relative_intensity": 27, "raman_active": true, "kinetic_energy": "O 50%, Mg 33%"}, {"frequency_cm-1": 251, "symmetry": "A″ (∥ b)", "relative_intensity": 1, "raman_active": true, "kinetic_energy": "F 48%, Mg 27%, O 21%"}, {"frequency_cm-1": 256, "symmetry": "A″ (∥ b)", "relative_intensity": 9, "raman_active": true, "kinetic_energy": "O 50%, Mg 32%"}, {"frequency_cm-1": 262, "symmetry": "A′ (⊥ b)", "relative_intensity": 5, "raman_active": true, "kinetic_energy": "O 50%, Mg 27%, F 19%"}, {"frequency_cm-1": 273, "symmetry": "A′ (⊥ b)", "relative_intensity": 44, "raman_active": true, "kinetic_energy": "O 48%, Mg 29%, F 17%"}, {"frequency_cm-1": 275, "symmetry": "A″ (∥ b)", "relative_intensity": 0, "raman_active": true, "kinetic_energy": "O 62%, Mg 27%"}, {"frequency_cm-1": 288, "symmetry": "A″ (∥ b)", "relative_intensity": 2, "raman_active": true, "kinetic_energy": "Mg 47%, O 27%, F 25%"}, {"frequency_cm-1": 295, "symmetry": "A′ (⊥ b)", "relative_intensity": 9, "raman_active": true, "kinetic_energy": "Mg 45%, O 44%"}, {"frequency_cm-1": 296, "symmetry": "A″ (∥ b)", "relative_intensity": 7, "raman_active": true, "kinetic_energy": "Mg 43%, O 26%, F 20%"}, {"frequency_cm-1": 304, "symmetry": "A′ (⊥ b)", "relative_intensity": 16, "raman_active": true, "kinetic_energy": "O 43%, Mg 33%, F 17%"}, {"frequency_cm-1": 306, "symmetry": "A″ (∥ b)", "relative_intensity": 22, "raman_active": true, "kinetic_energy": "O 57%, Mg 31%", "motion": "bends AsO₄ groups"}, {"frequency_cm-1": 317, "symmetry": "A′ (⊥ b)", "relative_intensity": 16, "raman_active": true, "kinetic_energy": "O 41%, Mg 40%"}, {"frequency_cm-1": 321, "symmetry": "A″ (∥ b)", "relative_intensity": 6, "raman_active": true, "kinetic_energy": "Mg 53%, O 38%"}, {"frequency_cm-1": 329, "symmetry": "A′ (⊥ b)", "relative_intensity": 6, "raman_active": true, "kinetic_energy": "F 42%, O 29%, Mg 23%"}, {"frequency_cm-1": 331, "symmetry": "A″ (∥ b)", "relative_intensity": 7, "raman_active": true, "kinetic_energy": "O 43%, Mg 31%"}, {"frequency_cm-1": 336, "symmetry": "A′ (⊥ b)", "relative_intensity": 3, "raman_active": true, "kinetic_energy": "O 40%, Mg 40%"}, {"frequency_cm-1": 344, "symmetry": "A′ (⊥ b)", "relative_intensity": 29, "raman_active": true, "kinetic_energy": "Mg 41%, O 29%, F 17%"}, {"frequency_cm-1": 356, "symmetry": "A″ (∥ b)", "relative_intensity": 20, "raman_active": true, "kinetic_energy": "Mg 46%, O 38%"}, {"frequency_cm-1": 357, "symmetry": "A′ (⊥ b)", "relative_intensity": 11, "raman_active": true, "kinetic_energy": "Mg 70%, O 18%", "motion": "stretches Mg–O"}, {"frequency_cm-1": 362, "symmetry": "A′ (⊥ b)", "relative_intensity": 25, "raman_active": true, "kinetic_energy": "Mg 46%, O 32%"}, {"frequency_cm-1": 364, "symmetry": "A″ (∥ b)", "relative_intensity": 2, "raman_active": true, "kinetic_energy": "Mg 52%, O 26%, F 16%"}, {"frequency_cm-1": 369, "symmetry": "A″ (∥ b)", "relative_intensity": 0, "raman_active": true, "kinetic_energy": "O 50%, Mg 40%"}, {"frequency_cm-1": 377, "symmetry": "A′ (⊥ b)", "relative_intensity": 17, "raman_active": true, "kinetic_energy": "Mg 49%, O 30%", "motion": "stretches Mg–O"}, {"frequency_cm-1": 388, "symmetry": "A″ (∥ b)", "relative_intensity": 26, "raman_active": true, "kinetic_energy": "Mg 45%, O 44%"}, {"frequency_cm-1": 393, "symmetry": "A′ (⊥ b)", "relative_intensity": 7, "raman_active": true, "kinetic_energy": "Mg 65%, O 25%", "motion": "stretches Mg–O"}, {"frequency_cm-1": 400, "symmetry": "A′ (⊥ b)", "relative_intensity": 3, "raman_active": true, "kinetic_energy": "Mg 52%, O 32%", "motion": "stretches Mg–O"}, {"frequency_cm-1": 405, "symmetry": "A″ (∥ b)", "relative_intensity": 11, "raman_active": true, "kinetic_energy": "Mg 58%, O 22%", "motion": "stretches Mg–O"}, {"frequency_cm-1": 409, "symmetry": "A′ (⊥ b)", "relative_intensity": 2, "raman_active": true, "kinetic_energy": "Mg 58%, O 33%", "motion": "stretches Mg–O"}, {"frequency_cm-1": 418, "symmetry": "A″ (∥ b)", "relative_intensity": 12, "raman_active": true, "kinetic_energy": "Mg 50%, O 29%, F 16%", "motion": "stretches Mg–O"}, {"frequency_cm-1": 436, "symmetry": "A′ (⊥ b)", "relative_intensity": 18, "raman_active": true, "kinetic_energy": "O 76%, Mg 19%", "motion": "bends AsO₄ groups"}, {"frequency_cm-1": 445, "symmetry": "A″ (∥ b)", "relative_intensity": 0, "raman_active": true, "kinetic_energy": "O 74%", "motion": "bends AsO₄ groups"}, {"frequency_cm-1": 447, "symmetry": "A′ (⊥ b)", "relative_intensity": 43, "raman_active": true, "kinetic_energy": "O 45%, F 24%, Mg 24%", "motion": "stretches Mg–O and Mg–F"}, {"frequency_cm-1": 450, "symmetry": "A″ (∥ b)", "relative_intensity": 4, "raman_active": true, "kinetic_energy": "O 50%, Mg 23%, F 20%", "motion": "stretches Mg–O"}, {"frequency_cm-1": 453, "symmetry": "A″ (∥ b)", "relative_intensity": 5, "raman_active": true, "kinetic_energy": "F 33%, Mg 32%, O 32%", "motion": "stretches Mg–O and Mg–F"}, {"frequency_cm-1": 453, "symmetry": "A′ (⊥ b)", "relative_intensity": 37, "raman_active": true, "kinetic_energy": "O 50%, Mg 24%, F 23%", "motion": "stretches Mg–O"}, {"frequency_cm-1": 466, "symmetry": "A′ (⊥ b)", "relative_intensity": 5, "raman_active": true, "kinetic_energy": "O 61%, F 17%, Mg 16%", "motion": "bends AsO₄ groups"}, {"frequency_cm-1": 467, "symmetry": "A″ (∥ b)", "relative_intensity": 6, "raman_active": true, "kinetic_energy": "Mg 39%, F 35%, O 21%", "motion": "stretches Mg–F"}, {"frequency_cm-1": 469, "symmetry": "A′ (⊥ b)", "relative_intensity": 74, "raman_active": true, "kinetic_energy": "O 34%, Mg 33%, F 29%", "motion": "stretches Mg–O and Mg–F"}, {"frequency_cm-1": 477, "symmetry": "A″ (∥ b)", "relative_intensity": 38, "raman_active": true, "kinetic_energy": "O 75%, Mg 18%", "motion": "bends AsO₄ groups"}, {"frequency_cm-1": 478, "symmetry": "A′ (⊥ b)", "relative_intensity": 44, "raman_active": true, "kinetic_energy": "O 46%, Mg 26%, F 23%", "motion": "stretches Mg–O and Mg–F"}, {"frequency_cm-1": 487, "symmetry": "A′ (⊥ b)", "relative_intensity": 28, "raman_active": true, "kinetic_energy": "O 76%", "motion": "bends AsO₄ groups"}, {"frequency_cm-1": 497, "symmetry": "A″ (∥ b)", "relative_intensity": 19, "raman_active": true, "kinetic_energy": "O 77%", "motion": "bends AsO₄ groups"}, {"frequency_cm-1": 500, "symmetry": "A′ (⊥ b)", "relative_intensity": 3, "raman_active": true, "kinetic_energy": "O 74%", "motion": "bends AsO₄ groups"}, {"frequency_cm-1": 501, "symmetry": "A″ (∥ b)", "relative_intensity": 10, "raman_active": true, "kinetic_energy": "O 56%, Mg 23%", "motion": "bends AsO₄ groups"}, {"frequency_cm-1": 516, "symmetry": "A′ (⊥ b)", "relative_intensity": 9, "raman_active": true, "kinetic_energy": "O 85%", "motion": "bends AsO₄ groups"}, {"frequency_cm-1": 522, "symmetry": "A″ (∥ b)", "relative_intensity": 5, "raman_active": true, "kinetic_energy": "O 66%, Mg 22%", "motion": "bends AsO₄ groups"}, {"frequency_cm-1": 531, "symmetry": "A′ (⊥ b)", "relative_intensity": 17, "raman_active": true, "kinetic_energy": "O 79%", "motion": "bends AsO₄ groups"}, {"frequency_cm-1": 549, "symmetry": "A″ (∥ b)", "relative_intensity": 0, "raman_active": true, "kinetic_energy": "O 75%, Mg 17%", "motion": "bends AsO₄ groups"}, {"frequency_cm-1": 555, "symmetry": "A″ (∥ b)", "relative_intensity": 28, "raman_active": true, "kinetic_energy": "O 69%, Mg 21%", "motion": "bends AsO₄ groups"}, {"frequency_cm-1": 818, "symmetry": "A′ (⊥ b)", "relative_intensity": 48, "raman_active": true, "kinetic_energy": "O 83%, As 16%", "motion": "stretches As–O antisymmetrically"}, {"frequency_cm-1": 821, "symmetry": "A″ (∥ b)", "relative_intensity": 39, "raman_active": true, "kinetic_energy": "O 85%", "motion": "stretches As–O antisymmetrically"}, {"frequency_cm-1": 826, "symmetry": "A′ (⊥ b)", "relative_intensity": 100, "raman_active": true, "kinetic_energy": "O 81%, As 19%", "motion": "stretches As–O antisymmetrically"}, {"frequency_cm-1": 829, "symmetry": "A′ (⊥ b)", "relative_intensity": 74, "raman_active": true, "kinetic_energy": "O 86%", "motion": "stretches As–O antisymmetrically"}, {"frequency_cm-1": 831, "symmetry": "A″ (∥ b)", "relative_intensity": 20, "raman_active": true, "kinetic_energy": "O 85%", "motion": "stretches As–O antisymmetrically"}, {"frequency_cm-1": 835, "symmetry": "A″ (∥ b)", "relative_intensity": 52, "raman_active": true, "kinetic_energy": "O 81%, As 19%", "motion": "stretches As–O antisymmetrically"}, {"frequency_cm-1": 846, "symmetry": "A′ (⊥ b)", "relative_intensity": 14, "raman_active": true, "kinetic_energy": "O 91%", "motion": "stretches As–O"}, {"frequency_cm-1": 850, "symmetry": "A″ (∥ b)", "relative_intensity": 20, "raman_active": true, "kinetic_energy": "O 89%", "motion": "stretches As–O"}, {"frequency_cm-1": 880, "symmetry": "A′ (⊥ b)", "relative_intensity": 5, "raman_active": true, "kinetic_energy": "O 88%", "motion": "stretches As–O antisymmetrically"}, {"frequency_cm-1": 880, "symmetry": "A″ (∥ b)", "relative_intensity": 14, "raman_active": true, "kinetic_energy": "O 91%", "motion": "stretches As–O"}, {"frequency_cm-1": 885, "symmetry": "A′ (⊥ b)", "relative_intensity": 45, "raman_active": true, "kinetic_energy": "O 87%", "motion": "stretches As–O"}, {"frequency_cm-1": 890, "symmetry": "A′ (⊥ b)", "relative_intensity": 23, "raman_active": true, "kinetic_energy": "O 93%", "motion": "stretches As–O"}, {"frequency_cm-1": 893, "symmetry": "A″ (∥ b)", "relative_intensity": 2, "raman_active": true, "kinetic_energy": "O 88%", "motion": "stretches As–O"}, {"frequency_cm-1": 895, "symmetry": "A″ (∥ b)", "relative_intensity": 8, "raman_active": true, "kinetic_energy": "O 87%", "motion": "stretches As–O"}, {"frequency_cm-1": 898, "symmetry": "A′ (⊥ b)", "relative_intensity": 11, "raman_active": true, "kinetic_energy": "O 83%, As 16%", "motion": "stretches As–O antisymmetrically"}, {"frequency_cm-1": 931, "symmetry": "A″ (∥ b)", "relative_intensity": 0, "raman_active": true, "kinetic_energy": "O 81%, As 18%", "motion": "stretches As–O antisymmetrically"}]}, "structure": {"cell": {"a": 12.986, "b": 6.497, "c": 9.868, "beta": 116.37}, "sites": [["Mg", "4a", 0, 0.1089, 0], ["Mg", "4a", 0.0879, 0.2513, 0.344], ["Mg", "4a", 0.2034, 0.2909, 0.8787], ["Mg", "4a", 0.3091, 0.1168, 0.2389], ["As", "4a", 0.3185, 0.3903, 0.6727], ["As", "4a", 0.4697, 0.1002, 0.058], ["O", "4a", 0.0142, 0.1993, 0.4907], ["O", "4a", 0.0681, 0.4585, 0.7333], ["O", "4a", 0.2144, 0.4453, 0.4985], ["O", "4a", 0.2738, 0.1883, 0.7412], ["O", "4a", 0.3411, 0.4188, 0.2981], ["O", "4a", 0.3425, 0.1556, 0.0604], ["O", "4a", 0.4403, 0.3374, 0.6604], ["O", "4a", 0.452, 0.0942, 0.4368], ["F", "4a", 0.1111, 0.0734, 0.9058], ["F", "4a", 0.1495, 0.1596, 0.1987]], "relaxed_in": "r²SCAN", "starting_structure": "a guess, made by putting other elements into another crystal's structure, and relaxing or resizing it with learned potentials"}, "ground_state": {"method": "r²SCAN", "program": "dft", "energy_above_hull_meV_per_atom": 0, "magnetic_order": "none"}, "notes_on_the_results": {"notes": ["The Born charges, as means over directions and each element's atoms, are 2.17 for Mg, 3.27 for As, −1.61 for O and −1.17 for F. A line's dipole needn't follow from the mean Born charges, since their principal values run from −2.35 to −1.10 for O and from −1.48 to −0.94 for F."]}, "run_times": {"this_property": ["r²SCAN DFPT Γ-point phonons, permittivity and Born charges with their ground state (32 atoms, 30 k-points, further k-points of its own for the field's response): 3.6 min on 16 vCPUs (Intel Xeon)."]}}